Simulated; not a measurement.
{"formula": "ZrMn", "space_group": "Fd-3m", "property": "orbital make-up of the electronic states", "method": {"name": "r²SCAN, with Löwdin's projections of the states", "program": "our DFT code", "known_error": "In our tests on 61 crystals, our DFT code and VASP agreed within 0.05 eV on a centre and 1 point on a share nine times in ten, but another choice of orbitals often changes a share by 10 to 60% of itself, and typically moves a centre by 0.1 eV, or by 0.3 for an early metal's d and 0.7 for a metal's p."}, "notes": ["Our DFT code projects the states on free atoms' orbitals, made orthogonal by Löwdin's method, and our own script averages over energy, so counts and shares are approximate.", "A shell's centre is the mean energy of the middle 80% of its filled states, over all its element's atoms, and its marks are the means around their 10% and 90% points. Its count includes its share of the bonds, so a formally empty shell has one too.", "Energies are from the Fermi level, and states are counted down to −12 eV, or −17 for Zr 4d. A shell may have gaps between its marks, so its centre is a mean and needn't be a level. Weight in a distant band can pull a mark far out, and the centre too.", "Densities of states are of both spins, and are converged to about 5%, except beside narrow peaks and in dips. Those at the Fermi level are averaged over about 0.1 eV, so beside a steep edge they take in its tail.", "The rest of the states lies in shells that aren't named, such as most elements' outer s, or in no orbital, as between the atoms. Most metals' empty p shells aren't projected on, so their neighbours' counts and shares take in part of that weight.", "The remaining notes are on the crystal's structure and ground state.", "r²SCAN can give a metal moments that are too large, or that the real one lacks, and can choose the wrong order.", "r²SCAN's large moments on Mn made several metals' volumes over 5% too large in our tests."], "caution": "The crystal's structure or ground state is in some doubt; see the notes after the results.", "structure": {"origin_choice": 2, "cell": {"a": 12.127}, "sites": [["Zr", "48f", 0.4311, 0.125, 0.125], ["Mn", "16c", 0, 0, 0], ["Mn", "32e", 0.2056, 0.2056, 0.2056]], "relaxed_in": "r²SCAN", "starting_structure": "a guess, made by putting other elements into another crystal's structure, and relaxing or resizing it with learned potentials"}, "values": {"filled_shells": {"Zr 4d": {"electrons_per_atom": 3.1, "centre_eV": -1.53, "lower_mark_eV": -3.5, "upper_mark_eV": -0.3}, "Mn 3d": {"electrons_per_atom": 5.6, "centre_eV": -2.87, "lower_mark_eV": -4.0, "upper_mark_eV": -0.9}}, "states_at_the_fermi_level_per_eV_per_atom": 0.71, "mean_states_per_eV_per_atom_in_ranges_from_the_fermi_level": {"−1.5 to 0 eV": 1.07, "−0.3 to 0 eV": 1.04, "0 to 0.3 eV": 0.78, "0 to 1.5 eV": 1.17}, "shares_at_the_fermi_level_percent": {"Zr 4d": 50, "Mn 3d": 28, "the rest": 23}, "states_at_the_fermi_level_per_eV_per_atom_of_its_element": {"Zr 4d": 0.7, "Mn 3d": 0.39}}, "ground_state": {"method": "r²SCAN", "program": "our DFT code", "energy_above_hull_meV_per_atom": 20, "magnetic_order": "ferrimagnetic", "kind_of_order_is_decided_in_this_method": false}, "notes_on_the_results": {"notes": ["Within 1.5 eV of the Fermi level the density of states, per eV and atom and averaged over about 0.1 eV, is highest (1.44) at +0.95 eV. Within 1.5 eV of the Fermi level it is lowest (0.67) at +0.05 eV.", "The remaining notes are on the crystal's structure and ground state.", "Learned potentials relaxed some other structures of this formula and put them higher, and DFT didn't calculate them, so one may still be lower.", "In its magnetic order, a distortion strains the crystal by up to 0.3% and shifts atoms by up to 0.07 Å, which is averaged out in the structure that is given."]}, "run_times": {"this_property": ["Our DFT code, r²SCAN single point with density of states (24 atoms, 6×6×6 k-mesh, 11×11×11 k-mesh for the density of states, spin-polarised): 23 min on 16 vCPUs (Intel Xeon)."]}}